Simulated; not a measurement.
{"series": "Pairs of P on a site of Si with a defect on a site of Si in β-Si3N4, at the charge 0", "what_changes": "the partner", "about": "These values are gathered from the members' own records, and the series may have further members that aren't given here. A pair of members is compared in the methods that have both. The methods disagree on it if two put it in opposite orders, each by more than any stated margin, and it's otherwise too close to tell if one is within that margin. Signs are counted likewise. A percentage is null where the mean size is within the margin. Agreement between methods doesn't show that they're right.", "quantities": [{"quantity": "the relaxation volume, in Å³", "methods_and_checks": ["Plane-wave PAW DFT, from supercells' stresses, with each method on its own lattice. Against measurements, and as a share of their mean size, HSE06 missed the volumes of 12 dopants in Si, Ge, GaAs and diamond by 20% on average, the pressure shifts of 16 levels in Si, Ge, GaAs and InP by 19%, and the traceless dipoles of 6 defects in Si and diamond by 26%, with every clear sign right. Most of those levels' shifts are largely the band's own. No other host was checked, and so no oxide or nitride."], "members": [{"member": "B on a site of Si", "HSE06": -10.4, "DD-r²SCAN": -10.0, "r²SCAN": -10.1}, {"member": "C on a site of Si", "HSE06": -7.5, "DD-r²SCAN": -7.3, "r²SCAN": -7.2}, {"member": "Mg on a site of Si", "HSE06": 6.4, "DD-r²SCAN": 6.3, "r²SCAN": 6.4}, {"member": "P on a site of Si", "HSE06": -1.5, "DD-r²SCAN": -1.6, "r²SCAN": -1.3}, {"member": "Ti on a site of Si", "HSE06": 5.9, "DD-r²SCAN": 6.0, "r²SCAN": 5.9}], "agreement": {"margin": 0.7, "all methods": {"on_each_member's_sign": {"agree": 5, "disagree": 0}, "on_each_pair's_order": {"agree": 9, "disagree": 0, "too_close_to_tell": 1}}, "DD-r²SCAN against HSE06": {"on_each_member's_sign": {"agree": 5, "disagree": 0}, "on_each_pair's_order": {"agree": 9, "disagree": 0, "too_close_to_tell": 1}, "mean_difference": 0.1, "mean_absolute_difference_as_percent_of_the_mean_size": 2.8, "mean_absolute_difference_in_changes_between_members_as_percent_of_their_mean_size": 2.8}, "r²SCAN against HSE06": {"on_each_member's_sign": {"agree": 5, "disagree": 0}, "on_each_pair's_order": {"agree": 9, "disagree": 0, "too_close_to_tell": 1}, "mean_difference": 0.16, "mean_absolute_difference_as_percent_of_the_mean_size": 2.5, "mean_absolute_difference_in_changes_between_members_as_percent_of_their_mean_size": 1.9}}}]}